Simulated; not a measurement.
{"material": "Imm2 Cu₂SnTe₃(121) on C2/c SrGa₄O₇(100)", "family": "metals on semiconductors and insulators", "design": {"substrate": "SrGa4O7", "film": "Cu2SnTe3", "fit": 1}, "method": "One abrupt interface between two stoichiometric slabs in vacuum, at 0 K, with the film strained to the substrate. Indices are on the axes of each space group's standard setting. Each crystal was relaxed beforehand in r²SCAN+rVV10 in VASP. The learned potential PET-MAD ranked its faces and endings, and with D3 chose the arrangement, and but for magnetic metals and some other magnets set the film's thinning and inner displacements and each slab's far face, which DFT holds as they are. r²SCAN+rVV10 in our DFT code (PAW, 480 eV, dipole correction) relaxed up to 6 Å on each side of the interface, and the same atoms of each slab alone, for up to three pairs of endings. The values are those of the pair with the highest work of separation less the cost of its two cuts, which is the potential's less what the bare slabs gain in DFT. Band edges are those of the unstrained bulk crystals in HSE06, plus any spin–orbit shift from r²SCAN in VASP, lined up by the atoms' potentials in each slab's middle, and followed to the interface along any field there.", "check_against_measurements": {"summary": "The barriers were compared with published measurements on 249 pairs, whatever face was measured and with a pair's two barriers related by its measured gap, and were 0.45 eV off for electrons and 0.53 for holes (root mean square), with the largest misses on wide gaps. Their differences between two substrates under one metal beat predicting none, though for electrons only narrowly without the gaps of over 5 eV, but those between two metals on one substrate didn't: they were 0.44 eV off against 0.38, though 70% of those measured at 0.2 eV or more had the right sign. The works were compared with those of 62 pairs, mostly from liquid drops on ceramics or glass and then raised by 28% (the median by which the solid metals' calculated surface energies exceed their liquids' measured surface tensions), and were 0.76 J/m² too high on average, most of all on nitrides, SiC and diamond, and their differences were worse than predicting none (1.04 against 0.54 J/m²). The dipole is unchecked. Where two metals' barriers were calculated to differ by 0.65 eV or more, the measured difference was typically a third of that, so a ranking of metals is the calculation's, and may not hold in real contacts. The 25 electron barriers that were calculated at 0.6 eV or less, with 1.5 eV or more for holes, were 0.5 eV too low on average. About a fifth of the library was added after this comparison: most of its magnets, ordered alloys and semimetals, every crystal of over 24 atoms, and those with Pr, Nd or a noble gas. Eleven electron barriers with those metals, seven of them Cr's, were then 0.77 eV off, or 0.43 without Cr on BN, which was 2.2 eV too low. Three more were stopped unfinished.", "properties": {"electron barrier": {"bar": "missed, with an error in a change of substrate of 0.63 eV, against a bar of 0.40 and 1.31 for predicting no change", "least_change_taken_as_resolved": "0.65 eV"}, "hole barrier": {"bar": "missed, with an error in a change of substrate of 0.80 eV, against a bar of 0.40 and 1.71 for predicting no change", "least_change_taken_as_resolved": "0.8 eV"}}, "failed": {"a barrier's change between two metals on one substrate": "an error of 0.44 eV, against a bar of 0.40 and 0.38 for predicting no change", "work of separation": "an error in a change of 1.04 J/m², against a bar of 0.45 and 0.54 for predicting no change"}}, "known_limit": "Against measurements of liquid metals on crystals with a gap, this method's works of separation did worse than predicting no change. They are those of ideal, clean faces, and can be many times the measured ones, above all on diamond, SiC and nitrides.", "warnings": ["Nothing tests how far the two crystals would react in time, or whether this interface could be grown. Other faces, endings or oxygen contents can give very different values."], "caution": "Some of these results are doubtful; see the notes after them.", "substrate": {"formula": "SrGa4O7", "space_group": "C2/c", "lattice_lengths_A": [13.459, 9.214, 5.705], "face": "(100)", "cells_in_the_ending": 1, "outer_planes_before_relaxing": "Ga₂O₄, Ga₂O₂ at 0.8 Å, Ga₂O₂ at 2.7 Å", "on_the_relaxed_bare_face": "each element's outermost atom lies at a depth of 0.0 Å for O, 0.4 Å for Ga and 4.9 Å for Sr", "hse06_gap_eV": 4.37, "r2scan_rvv10_gap_without_spin_orbit_coupling_eV": 3.16, "spin_orbit_coupling_included": true, "bare_ionisation_energy_eV": 8.58, "bare_electron_affinity_eV": 4.2}, "film": {"formula": "Cu2SnTe3", "space_group": "Imm2", "lattice_lengths_A": [4.349, 12.919, 6.039], "face": "(121)", "cells_in_the_ending": 1, "outer_planes_before_relaxing": "Te, Sn at 0.3 Å, Te at 0.9 Å, Cu at 1.3 Å", "on_the_relaxed_bare_face": "each element's outermost atom lies at a depth of 0.0 Å for Te, 0.1 Å for Sn and 2.1 Å for Cu", "note": "The lattice lengths are the unstrained crystal's, and the bare levels the strained film's.", "bare_work_function_eV": 4.87}, "fit": "2 cells of Cu₂SnTe₃(121) on 2 of SrGa₄O₇(100), with [3-1-1] along [010], in 105.1 Å² and 192 atoms; the film is strained by +0.7% and −4.7% in the plane and +2.4% along its normal", "values": {"electron_barrier_eV": 1.63, "hole_barrier_eV": 2.74, "work_of_separation_J_per_m2": 0.93, "shortest_distance_across_A": 2.13, "interface_dipole_eV": -0.96}, "standard_errors": {}, "definitions": {"electron_barrier_eV": "The substrate's conduction edge less the Fermi level.", "hole_barrier_eV": "The Fermi level less the substrate's valence edge.", "work_of_separation_J_per_m2": "The energy to part the interface into two relaxed slabs, with the film still strained.", "shortest_distance_across_A": "The shortest distance between an atom of the substrate and one of the film.", "interface_dipole_eV": "How far joining raises the film's levels against the substrate's, from where a common vacuum level puts them."}, "search": ["the learned potential PET-MAD, with D3's dispersion, relaxed 64 placings of 3 pairs of endings, and has a work of separation of 0.93 J/m² for this one", "SrGa₄O₇ ends, before relaxing and in one cell of its face, in Ga₂O₄, Ga₂O₂ at 0.8 Å, Ga₂O₂ at 2.7 Å", "Cu₂SnTe₃ ends, before relaxing and in one cell of its face, in Te, Sn at 0.3 Å, Te at 0.9 Å, Cu at 1.3 Å"], "other_endings": ["in the same DFT with SrGa₄O₇ ending in SrO, Ga₂O₄ at 1.5 Å, Ga₂O₂ at 2.3 Å (the cut goes through a plane of Sr₂O₂, and leaves it partly filled, with SrO), which ranks 0.13 J/m² behind: electron barrier 1.51 eV, hole barrier 2.86 eV, dipole +1.13 eV and work of separation 0.62 J/m², with a bare ionisation energy of 6.61 eV for SrGa₄O₇ and Cu–O nearest across (its joined cell's furthest atom, of Sn, moved 1.16 Å; less sure, for a rearranged bare slab)", "in the same DFT with SrGa₄O₇ ending in Sr₂O₂, Ga₂O₄ at 1.5 Å, Ga₂O₂ at 2.3 Å, which ranks 0.32 J/m² behind: electron barrier 1.68 eV, hole barrier 2.70 eV, dipole +2.23 eV and work of separation 0.60 J/m², with a bare ionisation energy of 5.34 eV for SrGa₄O₇ and Sn–O nearest across (its joined cell's furthest atom, of Te, moved 1.64 Å; less sure, for a rearranged joined cell and a rearranged bare slab)"], "bonding": "shortest distance across 2.13 Å (Sn–O, the film's atom first); contacts within 1.17 times their covalent radii and 0.7 Å of both atoms' shortest: Sn–O 4.8 per nm² at 2.13–2.25 Å, Cu–Ga 1.0 per nm² at 2.45 Å, Te–Ga 2.9 per nm² at 2.59–2.68 Å", "structure": {"cell_A": [[0.0, 9.214, 0.0], [-11.411, 0.0, 0.0], [0.0, 0.0, 44.8]], "symbols": "Sr Sr O O O O Ga Ga O O Ga Ga O O O O Ga Ga O O Ga Ga O O Sr Sr O O O O Ga Ga O O Ga Ga O O O O Ga Ga O O Ga Ga O O Sr Sr O O O O Ga Ga O O Ga Ga O O O O Ga Ga O O Ga Ga O O Sr Sr O O O O Ga Ga O O Ga Ga O O O O Ga Ga O O Ga Ga O O Sr Sr O O O O Ga Ga O O Ga Ga O O O O Ga Ga O O Ga Ga O O Sr Sr O O O O Ga Ga O O Ga Ga O O O O Ga Ga O O Ga Ga O O Cu Te Cu Te Sn Te Cu Te Cu Te Sn Te Cu Te Cu Te Sn Te Cu Te Cu Te Sn Te Cu Te Cu Te Sn Te Cu Te Cu Te Sn Te Cu Te Cu Te Sn Te Cu Te Cu Te Sn Te", "substrate_atoms": 144, "positions_from_the_learned_potential_A": [[-0.5, 7.0, 7.12], [-3.36, 2.21, 7.12], [-1.71, 9.19, 6.79], [-4.56, 0.02, 6.79], [-5.14, 5.06, 8.04], [-2.29, 4.14, 8.05], [-3.19, 8.66, 7.88], [-0.34, 0.55, 7.89], [-2.78, 6.91, 8.07], [-11.34, 2.3, 8.08], [-3.47, 5.38, 8.74], [-0.62, 3.83, 8.74], [-5.53, 8.38, 9.03], [-2.67, 0.83, 9.03], [-3.69, 5.16, 10.57], [-0.83, 4.06, 10.57], [-5.41, 8.4, 10.86], [-2.56, 0.81, 10.86], [-0.33, 6.83, 11.56], [-3.18, 2.38, 11.56], [-5.35, 5.19, 11.5], [-2.49, 4.03, 11.5], [-3.74, 8.78, 11.54], [-0.89, 0.44, 11.54], [-5.07, 1.73, 13.05], [-2.22, 7.49, 13.05], [-5.07, 4.28, 13.05], [-2.22, 4.94, 13.05], [-3.55, 0.44, 14.55], [-0.69, 8.78, 14.55], [-1.82, 4.05, 14.59], [-4.67, 5.16, 14.59], [-1.17, 2.37, 14.61], [-4.03, 6.84, 14.61], [-1.89, 0.81, 15.23], [-4.74, 8.4, 15.23], [-3.49, 4.02, 15.49], [-0.63, 5.2, 15.49], [-1.98, 0.59, 17.08], [-4.83, 8.62, 17.08], [-3.58, 3.79, 17.34], [-0.73, 5.42, 17.34], [-4.29, 2.24, 17.96], [-1.44, 6.98, 17.96], [-3.65, 0.56, 17.98], [-0.79, 8.66, 17.98], [-1.92, 4.17, 18.02], [-4.77, 5.04, 18.02], [-3.25, 6.34, 19.52], [-0.4, 2.88, 19.52], [-3.25, 8.88, 19.52], [-0.4, 0.33, 19.52], [-1.71, 5.05, 21.11], [-4.52, 4.13, 21.07], [-5.71, 8.62, 21.03], [-2.84, 0.58, 21.04], [-5.08, 6.94, 20.99], [-2.2, 2.25, 21.22], [-0.07, 5.4, 21.81], [-2.89, 3.83, 21.85], [-1.66, 8.6, 21.93], [-4.47, 0.43, 22.0], [-0.16, 5.25, 23.69], [-3.03, 4.24, 23.71], [-1.76, 8.39, 23.73], [-4.63, 0.73, 23.81], [-2.4, 6.98, 24.73], [-5.36, 2.39, 24.13], [-1.73, 5.19, 24.86], [-4.73, 4.11, 24.4], [-0.1, 8.78, 24.46], [-3.03, 0.27, 24.58], [-6.2, 7.0, 7.12], [-9.07, 2.21, 7.12], [-7.41, 9.19, 6.79], [-10.27, 0.02, 6.79], [-10.84, 5.06, 8.04], [-7.99, 4.14, 8.05], [-8.89, 8.66, 7.88], [-6.05, 0.55, 7.89], [-8.49, 6.91, 8.07], [-5.64, 2.3, 8.08], [-9.18, 5.38, 8.74], [-6.33, 3.83, 8.74], [-11.24, 8.38, 9.03], [-8.38, 0.83, 9.03], [-9.39, 5.16, 10.57], [-6.54, 4.06, 10.57], [-11.11, 8.4, 10.86], [-8.26, 0.81, 10.86], [-6.04, 6.83, 11.56], [-8.89, 2.38, 11.56], [-11.05, 5.19, 11.5], [-8.2, 4.03, 11.5], [-9.45, 8.78, 11.54], [-6.6, 0.44, 11.54], [-10.78, 1.73, 13.05], [-7.92, 7.49, 13.05], [-10.78, 4.28, 13.05], [-7.92, 4.94, 13.05], [-9.25, 0.44, 14.55], [-6.4, 8.78, 14.55], [-7.53, 4.05, 14.59], [-10.38, 5.16, 14.59], [-6.88, 2.37, 14.61], [-9.73, 6.84, 14.61], [-7.59, 0.81, 15.23], [-10.44, 8.4, 15.23], [-9.19, 4.02, 15.49], [-6.34, 5.2, 15.49], [-7.69, 0.59, 17.08], [-10.54, 8.62, 17.08], [-9.29, 3.79, 17.34], [-6.43, 5.42, 17.34], [-10.0, 2.24, 17.96], [-7.15, 6.98, 17.96], [-9.35, 0.56, 17.98], [-6.5, 8.66, 17.98], [-7.63, 4.17, 18.02], [-10.48, 5.04, 18.02], [-8.95, 6.34, 19.52], [-6.1, 2.88, 19.52], [-8.95, 8.88, 19.52], [-6.1, 0.33, 19.52], [-7.43, 4.99, 20.98], [-10.29, 4.13, 21.16], [-11.38, 8.6, 21.02], [-8.55, 0.56, 21.06], [-10.78, 6.92, 21.1], [-7.89, 2.22, 21.17], [-5.76, 5.39, 21.6], [-8.6, 3.79, 21.75], [-7.36, 8.59, 21.92], [-10.22, 0.5, 21.94], [-5.87, 5.26, 23.43], [-8.63, 4.06, 23.65], [-7.61, 8.39, 23.75], [-10.39, 0.89, 23.75], [-8.37, 6.89, 24.3], [-11.18, 2.43, 24.12], [-7.47, 5.37, 24.41], [-10.37, 3.99, 24.38], [-6.1, 9.11, 24.57], [-8.64, 0.65, 24.26], [-6.41, 3.84, 36.45], [-11.36, 1.05, 38.01], [-9.73, 9.02, 36.48], [-7.37, 0.5, 36.92], [-5.7, 7.67, 36.11], [-8.87, 4.17, 35.84], [-7.43, 2.16, 34.93], [-10.57, 7.45, 34.62], [-8.86, 5.69, 33.83], [-6.65, 6.89, 33.49], [-10.47, 0.32, 32.8], [-7.93, 1.38, 32.53], [-6.48, 8.69, 31.66], [-9.76, 4.98, 31.53], [-8.23, 3.14, 30.72], [-0.16, 8.67, 30.34], [-9.72, 6.73, 29.23], [-7.1, 7.92, 29.32], [-11.33, 1.17, 28.48], [-9.01, 2.23, 28.48], [-6.95, 0.82, 27.91], [-10.16, 4.5, 26.96], [-2.83, 8.3, 26.42], [-11.4, 8.62, 26.64], [-0.71, 8.44, 36.45], [-5.65, 5.66, 38.01], [-4.02, 4.41, 36.48], [-1.67, 5.11, 36.92], [-11.41, 3.06, 36.11], [-3.17, 8.78, 35.84], [-1.72, 6.77, 34.93], [-4.86, 2.84, 34.62], [-3.15, 1.08, 33.83], [-0.94, 2.28, 33.49], [-4.76, 4.93, 32.8], [-2.23, 5.98, 32.53], [-0.77, 4.08, 31.66], [-4.01, 0.1, 31.63], [-2.47, 7.57, 30.56], [-5.87, 4.13, 30.34], [-3.84, 2.19, 29.85], [-1.31, 3.17, 29.34], [-5.51, 6.08, 28.66], [-3.0, 6.33, 28.41], [-1.35, 4.68, 27.18], [-4.49, 1.35, 27.32], [-7.12, 1.71, 25.35], [-6.11, 4.71, 26.54]], "relaxed_positions_A": [[-0.5, 7.0, 7.12], [-3.36, 2.21, 7.12], [-1.71, 9.19, 6.79], [-4.56, 0.02, 6.79], [-5.14, 5.06, 8.04], [-2.29, 4.14, 8.05], [-3.19, 8.66, 7.88], [-0.34, 0.55, 7.89], [-2.78, 6.91, 8.07], [-11.34, 2.3, 8.08], [-3.47, 5.38, 8.74], [-0.62, 3.83, 8.74], [-5.53, 8.38, 9.03], [-2.67, 0.83, 9.03], [-3.69, 5.16, 10.57], [-0.83, 4.06, 10.57], [-5.41, 8.4, 10.86], [-2.56, 0.81, 10.86], [-0.33, 6.83, 11.56], [-3.18, 2.38, 11.56], [-5.35, 5.19, 11.5], [-2.49, 4.03, 11.5], [-3.74, 8.78, 11.54], [-0.89, 0.44, 11.54], [-5.07, 1.73, 13.05], [-2.22, 7.49, 13.05], [-5.07, 4.28, 13.05], [-2.22, 4.94, 13.05], [-3.55, 0.44, 14.55], [-0.69, 8.78, 14.55], [-1.82, 4.05, 14.59], [-4.67, 5.16, 14.59], [-1.17, 2.37, 14.61], [-4.03, 6.84, 14.61], [-1.89, 0.81, 15.23], [-4.74, 8.4, 15.23], [-3.49, 4.02, 15.49], [-0.63, 5.2, 15.49], [-1.98, 0.59, 17.08], [-4.83, 8.62, 17.08], [-3.58, 3.79, 17.34], [-0.73, 5.42, 17.34], [-4.29, 2.24, 17.96], [-1.44, 6.98, 17.96], [-3.65, 0.56, 17.98], [-0.79, 8.66, 17.98], [-1.92, 4.17, 18.02], [-4.77, 5.04, 18.02], [-3.25, 6.34, 19.52], [-0.4, 2.88, 19.52], [-3.25, 8.88, 19.52], [-0.4, 0.33, 19.52], [-1.71, 5.04, 21.12], [-4.51, 4.14, 21.07], [-5.73, 8.61, 21.03], [-2.86, 0.57, 21.05], [-5.1, 6.94, 20.96], [-2.22, 2.24, 21.21], [-0.06, 5.42, 21.82], [-2.88, 3.82, 21.86], [-1.74, 8.52, 21.85], [-4.49, 0.42, 22.0], [-0.18, 5.19, 23.7], [-3.02, 4.21, 23.74], [-1.73, 8.34, 23.67], [-4.62, 0.68, 23.82], [-2.37, 6.94, 24.74], [-5.37, 2.35, 24.11], [-1.72, 5.16, 24.87], [-4.74, 4.07, 24.42], [-0.02, 8.58, 24.13], [-3.0, 0.21, 24.56], [-6.2, 7.0, 7.12], [-9.07, 2.21, 7.12], [-7.41, 9.19, 6.79], [-10.27, 0.02, 6.79], [-10.84, 5.06, 8.04], [-7.99, 4.14, 8.05], [-8.89, 8.66, 7.88], [-6.05, 0.55, 7.89], [-8.49, 6.91, 8.07], [-5.64, 2.3, 8.08], [-9.18, 5.38, 8.74], [-6.33, 3.83, 8.74], [-11.24, 8.38, 9.03], [-8.38, 0.83, 9.03], [-9.39, 5.16, 10.57], [-6.54, 4.06, 10.57], [-11.11, 8.4, 10.86], [-8.26, 0.81, 10.86], [-6.04, 6.83, 11.56], [-8.89, 2.38, 11.56], [-11.05, 5.19, 11.5], [-8.2, 4.03, 11.5], [-9.45, 8.78, 11.54], [-6.6, 0.44, 11.54], [-10.78, 1.73, 13.05], [-7.92, 7.49, 13.05], [-10.78, 4.28, 13.05], [-7.92, 4.94, 13.05], [-9.25, 0.44, 14.55], [-6.4, 8.78, 14.55], [-7.53, 4.05, 14.59], [-10.38, 5.16, 14.59], [-6.88, 2.37, 14.61], [-9.73, 6.84, 14.61], [-7.59, 0.81, 15.23], [-10.44, 8.4, 15.23], [-9.19, 4.02, 15.49], [-6.34, 5.2, 15.49], [-7.69, 0.59, 17.08], [-10.54, 8.62, 17.08], [-9.29, 3.79, 17.34], [-6.43, 5.42, 17.34], [-10.0, 2.24, 17.96], [-7.15, 6.98, 17.96], [-9.35, 0.56, 17.98], [-6.5, 8.66, 17.98], [-7.63, 4.17, 18.02], [-10.48, 5.04, 18.02], [-8.95, 6.34, 19.52], [-6.1, 2.88, 19.52], [-8.95, 8.88, 19.52], [-6.1, 0.33, 19.52], [-7.42, 4.98, 20.98], [-10.28, 4.15, 21.17], [-11.41, 8.62, 21.05], [-8.57, 0.56, 21.06], [-10.79, 6.93, 21.07], [-7.89, 2.22, 21.12], [-5.76, 5.38, 21.61], [-8.59, 3.78, 21.75], [-7.39, 8.57, 21.89], [-10.26, 0.61, 21.86], [-5.87, 5.22, 23.44], [-8.62, 4.02, 23.64], [-7.62, 8.36, 23.72], [-10.43, 0.81, 23.73], [-8.38, 6.85, 24.23], [-11.15, 2.37, 24.21], [-7.48, 5.34, 24.42], [-10.36, 3.94, 24.36], [-6.1, 9.07, 24.56], [-8.62, 0.66, 24.15], [-6.42, 3.81, 36.5], [-11.37, 1.03, 38.06], [-9.74, 9.0, 36.52], [-7.38, 0.48, 36.97], [-5.71, 7.64, 36.16], [-8.88, 4.15, 35.89], [-7.43, 2.14, 34.98], [-10.58, 7.43, 34.67], [-8.86, 5.67, 33.88], [-6.66, 6.86, 33.54], [-10.48, 0.3, 32.85], [-7.94, 1.35, 32.57], [-6.48, 8.67, 31.71], [-9.78, 4.99, 31.55], [-8.31, 3.11, 30.77], [-0.17, 8.66, 30.45], [-9.8, 6.75, 29.19], [-7.15, 7.92, 29.34], [-11.3, 1.15, 28.62], [-8.98, 2.22, 28.52], [-6.94, 0.79, 27.9], [-10.25, 4.47, 26.99], [-2.66, 8.28, 26.42], [-11.27, 8.54, 26.87], [-0.71, 8.42, 36.5], [-5.66, 5.64, 38.06], [-4.03, 4.39, 36.52], [-1.67, 5.09, 36.97], [-11.42, 3.04, 36.16], [-3.18, 8.76, 35.89], [-1.73, 6.74, 34.98], [-4.87, 2.82, 34.67], [-3.16, 1.06, 33.88], [-0.95, 2.26, 33.54], [-4.77, 4.91, 32.85], [-2.23, 5.96, 32.57], [-0.78, 4.06, 31.71], [-4.01, 0.06, 31.67], [-2.48, 7.53, 30.59], [-5.92, 4.11, 30.39], [-3.87, 2.15, 29.88], [-1.31, 3.14, 29.4], [-5.59, 6.02, 28.67], [-3.09, 6.33, 28.42], [-1.4, 4.65, 27.25], [-4.48, 1.28, 27.34], [-7.15, 1.67, 25.31], [-6.16, 4.66, 26.55]], "largest_force_eV_per_A": 0.108}, "notes_on_the_results": {"warnings": ["Cu₂SnTe₃ has few states at its Fermi level, which its faces, strain or doping can therefore move, and it's calculated without spin–orbit coupling.", "The joined cell has rearranged, moving an atom of Sn in Cu₂SnTe₃ by 3.0 Å, and another search could end elsewhere.", "The crystals have begun to react or mix, and the values include that. These atoms have lost at least half of their shortest bonds to their own crystal, and are bonded to the other: 1 Te of Cu₂SnTe₃ (from Sn to Ga).", "Alone, the slab of Cu₂SnTe₃ has rearranged, moving an atom of Sn by 1.3 Å. Its bare levels are that slab's, and the work is measured against it."]}, "run_times": ["structure search with the learned potential PET-MAD and D3 (192 atoms): 782 s on 16 vCPUs (AMD EPYC).", "r²SCAN+rVV10 potentials and edges of a bulk crystal in our DFT code (24 atoms): 7 s on 16 vCPUs (AMD EPYC).", "HSE06 band edges of a bulk crystal in our DFT code (24 atoms): 18 s on 60 vCPUs (AMD EPYC).", "r²SCAN+rVV10 relaxation of a slab in our DFT code, 7 runs (48 to 192 atoms): 87 to 1,860 s each on 16 vCPUs (AMD EPYC, Intel Xeon).", "r²SCAN+rVV10 single point of a slab in our DFT code, 6 runs (144 to 192 atoms): 133 to 574 s each on 60 vCPUs (AMD EPYC, Intel Xeon).", "r²SCAN+rVV10 single point of a slab in our DFT code (48 atoms): 233 s on 16 vCPUs (Intel Xeon)."]}